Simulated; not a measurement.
{"series": "Diffusion of Al as an interstitial, or on a site beside an interstitial Si atom, at charge +1, along grain boundaries of Si (diamond)", "what_changes": "the boundary", "about": "These values are gathered from the members' own records, and the series may have further members that aren't given here. A pair of members is compared in the methods that have both. The methods disagree on it if two put it in opposite orders, each by more than any stated margin, and it's otherwise too close to tell if one is within that margin. Signs are counted likewise. A percentage is null where the mean size is within the margin. Agreement between methods doesn't show that they're right.", "quantities": [{"quantity": "migration barrier in the easiest direction, in eV", "methods_and_checks": ["r²SCAN forms and saddles in the DFT code, from a learned potential's search, with the other methods as single points on those structures, scaled to their own lattices. They're at 0 K, with one defect in a small periodic cell. Each migration barrier counts from the lowest state in its own cell, so a boundary that binds the mover can have a higher one than the crystal and still carry more. A migration barrier leaves out the cost of forming the defect. A charged cell has no correction for its images. DD-PBE0 is a dielectric-dependent hybrid, whose share of exact exchange, 0.085, is one over r²SCAN's electronic permittivity of the host. Too few measurements could be compared to pass or fail our migration barriers in semiconductors. The mean error of r²SCAN was 1.39 eV for 5 activation energies of guests in polycrystalline Si, two of them of one guest (51% of their size, with 4 of ours too low). A dopant's measured one includes the cost of forming the defect that carries it, which a migration barrier doesn't. Counted instead from the dopant on its site, as we did only afterwards, As's two values are 30 and 33% too low."], "members": [{"member": "Σ3 (111)[1-10] symmetric tilt boundary", "r²SCAN": 1.59, "HSE06": 1.7, "DD-PBE0": 1.59, "PBEsol": 1.41}, {"member": "Σ9 (221)[1-10] symmetric tilt boundary", "r²SCAN": 0.69, "HSE06": 0.79, "DD-PBE0": 0.75, "PBEsol": 0.74}, {"member": "Σ19 (331)[1-10] symmetric tilt boundary", "r²SCAN": 0.62, "HSE06": 0.71, "DD-PBE0": 0.68, "PBEsol": 0.67}, {"member": "Σ5 (310)[001] symmetric tilt boundary", "r²SCAN": 0.5, "HSE06": 0.49, "DD-PBE0": 0.48, "PBEsol": 0.47}, {"member": "Σ5 (210)[001] symmetric tilt boundary", "r²SCAN": 0.6, "HSE06": 0.61, "DD-PBE0": 0.59, "PBEsol": 0.56}, {"member": "Σ3 (112)[1-10] symmetric tilt boundary", "r²SCAN": 1.17, "HSE06": 1.25, "DD-PBE0": 1.12, "PBEsol": 1.06}, {"member": "Σ13 (510)[001] symmetric tilt boundary", "r²SCAN": 1.3, "HSE06": 1.46, "DD-PBE0": 1.37, "PBEsol": 1.38}, {"member": "Σ7 (321)[-111] symmetric tilt boundary", "r²SCAN": 0.83, "HSE06": 0.86, "DD-PBE0": 0.72, "PBEsol": 0.46}, {"member": "Σ5 (001) twist boundary", "r²SCAN": 1.54, "HSE06": 1.61, "DD-PBE0": 1.47, "PBEsol": 1.3}], "agreement": {"margin": 0.05, "all methods": {"on_each_member's_sign": {"agree": 9, "disagree": 0}, "on_each_pair's_order": {"agree": 28, "disagree": 4, "too_close_to_tell": 4}}, "HSE06 against r²SCAN": {"on_each_member's_sign": {"agree": 9, "disagree": 0}, "on_each_pair's_order": {"agree": 34, "disagree": 0, "too_close_to_tell": 2}, "mean_difference": 0.0711, "mean_absolute_difference_as_percent_of_the_mean_size": 7.5, "mean_absolute_difference_in_changes_between_members_as_percent_of_their_mean_size": 12.6}, "DD-PBE0 against r²SCAN": {"on_each_member's_sign": {"agree": 9, "disagree": 0}, "on_each_pair's_order": {"agree": 32, "disagree": 0, "too_close_to_tell": 4}, "mean_difference": -0.00778, "mean_absolute_difference_as_percent_of_the_mean_size": 5.1, "mean_absolute_difference_in_changes_between_members_as_percent_of_their_mean_size": 15.0}, "PBEsol against r²SCAN": {"on_each_member's_sign": {"agree": 9, "disagree": 0}, "on_each_pair's_order": {"agree": 28, "disagree": 4, "too_close_to_tell": 4}, "mean_difference": -0.0878, "mean_absolute_difference_as_percent_of_the_mean_size": 13.0, "mean_absolute_difference_in_changes_between_members_as_percent_of_their_mean_size": 35.6}}}, {"quantity": "migration barrier in the easiest direction less the perfect crystal's, in eV", "methods_and_checks": ["r²SCAN forms and saddles in the DFT code, from a learned potential's search, with the other methods as single points on those structures, scaled to their own lattices. They're at 0 K, with one defect in a small periodic cell. Each migration barrier counts from the lowest state in its own cell, so a boundary that binds the mover can have a higher one than the crystal and still carry more. A migration barrier leaves out the cost of forming the defect. A charged cell has no correction for its images. DD-PBE0 is a dielectric-dependent hybrid, whose share of exact exchange, 0.085, is one over r²SCAN's electronic permittivity of the host. Too few measurements could be compared to pass or fail our migration barriers in semiconductors. The mean error of r²SCAN was 1.39 eV for 5 activation energies of guests in polycrystalline Si, two of them of one guest (51% of their size, with 4 of ours too low). A dopant's measured one includes the cost of forming the defect that carries it, which a migration barrier doesn't. Counted instead from the dopant on its site, as we did only afterwards, As's two values are 30 and 33% too low."], "members": [{"member": "Σ3 (111)[1-10] symmetric tilt boundary", "note": "For Al as an interstitial, or on a site beside an interstitial Si atom, in the perfect crystal: the final single point at its highest point in any direction is magnetic, which lowers it by 0.11 eV in r²SCAN, and it wasn't relaxed in that state.", "r²SCAN": 0.38, "HSE06": 0.49, "DD-PBE0": 0.38, "PBEsol": 0.24}, {"member": "Σ9 (221)[1-10] symmetric tilt boundary", "note": "For Al as an interstitial, or on a site beside an interstitial Si atom, in the perfect crystal: the final single point at its highest point in any direction is magnetic, which lowers it by 0.11 eV in r²SCAN, and it wasn't relaxed in that state.", "r²SCAN": -0.52, "HSE06": -0.43, "DD-PBE0": -0.45, "PBEsol": -0.43}, {"member": "Σ19 (331)[1-10] symmetric tilt boundary", "note": "For Al as an interstitial, or on a site beside an interstitial Si atom, in the perfect crystal: the final single point at its highest point in any direction is magnetic, which lowers it by 0.11 eV in r²SCAN, and it wasn't relaxed in that state.", "r²SCAN": -0.59, "HSE06": -0.51, "DD-PBE0": -0.52, "PBEsol": -0.5}, {"member": "Σ5 (310)[001] symmetric tilt boundary", "note": "For Al as an interstitial, or on a site beside an interstitial Si atom, in the perfect crystal: the final single point at its highest point in any direction is magnetic, which lowers it by 0.11 eV in r²SCAN, and it wasn't relaxed in that state.", "r²SCAN": -0.71, "HSE06": -0.72, "DD-PBE0": -0.73, "PBEsol": -0.7}, {"member": "Σ5 (210)[001] symmetric tilt boundary", "note": "For Al as an interstitial, or on a site beside an interstitial Si atom, in the perfect crystal: the final single point at its highest point in any direction is magnetic, which lowers it by 0.11 eV in r²SCAN, and it wasn't relaxed in that state.", "r²SCAN": -0.6, "HSE06": -0.6, "DD-PBE0": -0.62, "PBEsol": -0.61}, {"member": "Σ3 (112)[1-10] symmetric tilt boundary", "note": "For Al as an interstitial, or on a site beside an interstitial Si atom, in the perfect crystal: the final single point at its highest point in any direction is magnetic, which lowers it by 0.11 eV in r²SCAN, and it wasn't relaxed in that state.", "r²SCAN": -0.03, "HSE06": 0.03, "DD-PBE0": -0.08, "PBEsol": -0.11}, {"member": "Σ13 (510)[001] symmetric tilt boundary", "note": "For Al as an interstitial, or on a site beside an interstitial Si atom, in the perfect crystal: the final single point at its highest point in any direction is magnetic, which lowers it by 0.11 eV in r²SCAN, and it wasn't relaxed in that state.", "r²SCAN": 0.1, "HSE06": 0.25, "DD-PBE0": 0.17, "PBEsol": 0.21}, {"member": "Σ7 (321)[-111] symmetric tilt boundary", "note": "For Al as an interstitial, or on a site beside an interstitial Si atom, in the perfect crystal: the final single point at its highest point in any direction is magnetic, which lowers it by 0.11 eV in r²SCAN, and it wasn't relaxed in that state.", "r²SCAN": -0.37, "HSE06": -0.36, "DD-PBE0": -0.48, "PBEsol": -0.71}, {"member": "Σ5 (001) twist boundary", "note": "For Al as an interstitial, or on a site beside an interstitial Si atom, in the perfect crystal: the final single point at its highest point in any direction is magnetic, which lowers it by 0.11 eV in r²SCAN, and it wasn't relaxed in that state.", "r²SCAN": 0.34, "HSE06": 0.4, "DD-PBE0": 0.27, "PBEsol": 0.13}], "agreement": {"margin": 0.05, "all methods": {"on_each_member's_sign": {"agree": 8, "disagree": 0, "too_close_to_tell": 1}, "on_each_pair's_order": {"agree": 28, "disagree": 4, "too_close_to_tell": 4}}, "HSE06 against r²SCAN": {"on_each_member's_sign": {"agree": 8, "disagree": 0, "too_close_to_tell": 1}, "on_each_pair's_order": {"agree": 34, "disagree": 0, "too_close_to_tell": 2}, "mean_difference": 0.0611, "mean_absolute_difference_as_percent_of_the_mean_size": 15.7, "mean_absolute_difference_in_changes_between_members_as_percent_of_their_mean_size": 12.7}, "DD-PBE0 against r²SCAN": {"on_each_member's_sign": {"agree": 8, "disagree": 0, "too_close_to_tell": 1}, "on_each_pair's_order": {"agree": 32, "disagree": 0, "too_close_to_tell": 4}, "mean_difference": -0.00667, "mean_absolute_difference_as_percent_of_the_mean_size": 13.2, "mean_absolute_difference_in_changes_between_members_as_percent_of_their_mean_size": 15.5}, "PBEsol against r²SCAN": {"on_each_member's_sign": {"agree": 8, "disagree": 0, "too_close_to_tell": 1}, "on_each_pair's_order": {"agree": 28, "disagree": 4, "too_close_to_tell": 4}, "mean_difference": -0.0533, "mean_absolute_difference_as_percent_of_the_mean_size": 29.7, "mean_absolute_difference_in_changes_between_members_as_percent_of_their_mean_size": 35.9}}}]}